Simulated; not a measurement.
{"formula": "Ba3CdIrO6", "space_group": "R-3c", "property": "Bader charges", "method": {"name": "r²SCAN, with Bader's analysis of the density", "program": "our DFT code", "known_error": "In our tests on over 100 crystals, our DFT code's and VASP's mean charges of an element differed by 0.01 e in the median, and by about 0.3 e at most, in perchlorates, where our DFT code's match a calculation with all the electrons."}, "notes": ["A Bader charge is not an oxidation state: in a salt it's usually smaller, and in an alloy it also counts how the atoms share the space.", "Our own script averages the atoms' charges, and gives any maximum of the density on a bond between two like atoms of a non-metal or metalloid to those atoms.", "The values leave out spin–orbit coupling.", "The remaining notes are on the crystal's structure and ground state.", "The ground state's two gaps alone don't show whether spin–orbit coupling has inverted the bands.", "The magnetic orders were compared without spin–orbit coupling, which is strong on Ir, and can change which is lowest.", "r²SCAN can choose the wrong magnetic order, or give one to a crystal that really has none."], "caution": "The crystal's structure or ground state is in some doubt; see the notes after the results.", "values": {"mean_charges_e": {"Ba": 1.54, "Cd": 1.16, "Ir": 1.63, "O": -1.24}, "mean_basin_volumes_Å3": {"Ba": 23.0, "Cd": 16.5, "Ir": 11.9, "O": 13.3}}, "structure": {"cell": {"a": 10.135, "c": 11.968}, "sites": [["Ba", "18e", 0.3603, 0, 0.25], ["Cd", "6a", 0, 0, 0.25], ["Ir", "6b", 0, 0, 0], ["O", "36f", 0.0162, 0.1658, 0.3945]], "relaxed_in": "r²SCAN", "starting_structure": "a guess, made by putting other elements into another crystal's structure, and relaxing or resizing it with learned potentials"}, "ground_state": {"method": "r²SCAN", "program": "our DFT code", "energy_above_hull_meV_per_atom": 0, "magnetic_order": "ferromagnetic", "kind_of_order_is_decided_in_this_method": false}, "notes_on_the_results": {"notes": ["The remaining notes are on the crystal's structure and ground state.", "The magnetic order is undecided, since the lowest states are too close to rank with confidence.", "A distortion to a lower symmetry strains the crystal by up to 0.8% and shifts atoms by up to 0.04 Å, which is averaged out in the structure that is given.", "Without a U, the gap in r²SCAN of a compound with moments on an open d shell can be several times too narrow."]}, "run_times": {"this_property": ["Our DFT code, r²SCAN single point with Bader charges (22 atoms, 250 k-points, spin-polarised): 2.6 min on 16 vCPUs (Intel Xeon)."]}}